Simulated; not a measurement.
{"material": "amorphous Si₅₁Al₄₉ oxynitride with 8% N", "family": "silicate, aluminate and oxynitride glasses", "design": {"Al": 49, "Mg": 0, "Sr": 0, "La": 0, "Y": 0, "Sc": 0, "Ta": 0, "Ti": 0, "nitrogen": 8}, "nominal_atomic_percent": {"Si": 18.98, "Al": 18.23, "O": 57.77, "N": 5.02}, "method": "One small cell of this glass, which a learned potential quenched from the melt. r²SCAN in the DFT code relaxed the atoms without spin, in a cell whose volume the potential had set, and HSE06 was run on the result. A gap lies between a cell's highest filled and lowest empty levels at Γ, so tail and defect states count. The formation energy is from the elements' crystals and O₂ and N₂ molecules, with no correction. The quench is many orders of magnitude faster than any real melt's, and the glass has no hydrogen or pores, so a deposited film may be denser or lighter. This composition may crystallise, unmix or lose nitrogen when it is really melted.", "check_against_measurements": "None of these values has been checked against measurements.", "atoms_in_the_cell": {"Al": 14, "N": 4, "O": 45, "Si": 15}, "shows_crystalline_order": false, "formation_energy_ev_per_atom": -2.824, "r2scan_gap_ev": 3.94, "hse06_gap_ev": 4.934, "relaxation": {"converged": true, "steps": 8, "energy_change_ev": -0.097, "largest_force_left_ev_per_angstrom": 0.022}, "structure_from_the_learned_potential": {"cubic_cell_side_angstrom": 10.038, "positions_angstrom": {"Al": [[1.34, 7.88, 4.766], [5.466, 5.083, 9.516], [2.888, 0.146, 0.812], [7.513, 3.288, 7.729], [9.904, 1.939, 4.088], [5.161, 8.134, 0.021], [8.477, 6.819, 5.567], [0.39, 9.279, 2.423], [8.097, 9.663, 4.819], [2.889, 3.026, 9.302], [6.707, 0.874, 9.964], [9.038, 6.094, 3.007], [3.6, 8.194, 2.578], [9.869, 0.935, 9.864]], "N": [[4.662, 1.946, 4.071], [4.942, 7.133, 3.349], [1.791, 3.699, 0.648], [5.966, 4.436, 3.691]], "O": [[4.633, 0.953, 6.784], [6.847, 3.603, 6.127], [8.21, 7.305, 9.531], [7.145, 4.894, 8.745], [9.485, 2.564, 0.384], [1.846, 8.457, 3.117], [8.715, 6.396, 7.203], [9.258, 8.117, 1.804], [6.825, 0.734, 5.063], [5.189, 7.102, 6.202], [3.921, 9.937, 2.428], [2.313, 6.483, 4.951], [9.685, 5.114, 9.451], [0.496, 1.679, 5.878], [4.776, 9.3, 4.831], [1.22, 4.337, 6.003], [8.31, 5.335, 4.622], [8.326, 9.987, 0.196], [7.446, 6.35, 2.418], [5.368, 5.648, 1.114], [1.078, 0.151, 1.009], [7.0, 2.023, 8.756], [9.232, 3.307, 7.431], [7.205, 8.021, 4.906], [3.306, 0.927, 9.229], [3.333, 4.063, 2.988], [4.391, 3.829, 9.135], [1.828, 2.804, 7.958], [3.809, 4.26, 5.506], [8.439, 2.851, 4.077], [8.934, 9.524, 6.308], [3.378, 1.958, 1.574], [6.509, 8.448, 1.067], [9.448, 0.2, 3.649], [9.828, 4.906, 2.002], [3.541, 8.385, 0.722], [1.22, 2.413, 3.121], [5.965, 1.332, 1.477], [0.382, 0.431, 8.271], [5.533, 9.716, 9.107], [5.064, 6.796, 8.84], [3.666, 8.672, 7.772], [3.033, 6.017, 7.332], [1.382, 9.157, 5.968], [9.734, 7.283, 4.356]], "Si": [[5.928, 5.867, 2.626], [4.695, 1.338, 2.45], [8.488, 5.926, 8.72], [0.325, 0.103, 6.7], [7.384, 3.95, 4.643], [2.581, 5.25, 5.929], [8.073, 8.363, 0.704], [4.254, 0.127, 8.125], [4.181, 7.147, 7.47], [2.293, 3.136, 2.148], [4.469, 3.703, 4.124], [0.674, 3.086, 6.916], [5.241, 0.79, 5.252], [0.111, 4.066, 0.617], [5.514, 7.845, 4.778]]}}, "structure_relaxed_by_dft": {"cubic_cell_side_angstrom": 10.038, "positions_angstrom": {"Al": [[1.347, 7.864, 4.764], [5.489, 5.092, 9.519], [2.892, 0.14, 0.778], [7.486, 3.278, 7.725], [9.909, 1.958, 4.077], [5.178, 8.122, 0.028], [8.481, 6.825, 5.597], [0.393, 9.3, 2.414], [8.096, 9.676, 4.828], [2.853, 3.195, 9.289], [6.7, 0.869, 9.961], [9.024, 6.017, 3.064], [3.601, 8.194, 2.572], [9.868, 0.942, 9.841]], "N": [[4.662, 1.937, 4.069], [4.948, 7.148, 3.341], [1.797, 3.762, 0.669], [5.965, 4.434, 3.69]], "O": [[4.657, 0.967, 6.799], [6.802, 3.584, 6.132], [8.167, 7.28, 9.559], [7.155, 4.883, 8.748], [9.501, 2.566, 0.365], [1.842, 8.453, 3.118], [8.744, 6.405, 7.227], [9.265, 8.159, 1.78], [6.82, 0.738, 5.092], [5.186, 7.052, 6.176], [3.919, 9.935, 2.408], [2.341, 6.477, 4.938], [9.693, 5.118, 9.474], [0.489, 1.686, 5.88], [4.764, 9.293, 4.863], [1.204, 4.354, 5.998], [8.293, 5.326, 4.671], [8.325, 9.992, 0.159], [7.456, 6.345, 2.45], [5.373, 5.662, 1.116], [1.085, 0.164, 1.0], [6.976, 2.017, 8.752], [9.205, 3.32, 7.413], [7.199, 8.028, 4.912], [3.297, 0.854, 9.203], [3.35, 4.062, 2.994], [4.403, 3.859, 9.105], [1.802, 2.86, 7.974], [3.807, 4.243, 5.513], [8.445, 2.861, 4.108], [8.944, 9.501, 6.303], [3.388, 1.971, 1.551], [6.518, 8.475, 1.075], [9.451, 0.214, 3.651], [9.792, 4.844, 2.042], [3.55, 8.354, 0.726], [1.23, 2.424, 3.114], [5.955, 1.332, 1.471], [0.386, 0.438, 8.252], [5.542, 9.688, 9.098], [5.071, 6.794, 8.827], [3.691, 8.655, 7.701], [3.04, 5.993, 7.33], [1.396, 9.156, 5.953], [9.74, 7.256, 4.367]], "Si": [[5.934, 5.866, 2.626], [4.682, 1.336, 2.438], [8.496, 5.918, 8.738], [0.334, 0.101, 6.683], [7.371, 3.942, 4.668], [2.581, 5.236, 5.921], [8.08, 8.382, 0.695], [4.268, 0.1, 8.114], [4.191, 7.122, 7.454], [2.308, 3.143, 2.147], [4.47, 3.695, 4.135], [0.649, 3.104, 6.91], [5.236, 0.788, 5.261], [0.101, 4.065, 0.637], [5.512, 7.845, 4.783]]}}, "run_times": ["a learned potential's quench at 7 K/ps in LAMMPS, 4 melts to a run, 4 runs (398 to 403 atoms): 4,338 to 4,440 s each on 4 vCPUs (AMD EPYC).", "a learned potential's quench of 6 small cells in LAMMPS (78 atoms): 252 s on 4 vCPUs (AMD EPYC).", "r²SCAN relaxation, 6 runs (78 to 83 atoms): 14 to 49 s each on 16 vCPUs (AMD EPYC, Intel Xeon).", "r²SCAN single point, 6 runs (78 to 83 atoms): 5 to 19 s each on 16 vCPUs (AMD EPYC, Intel Xeon).", "HSE06 single point, 6 runs (78 to 83 atoms): 11 to 47 s each on 16 vCPUs (AMD EPYC, Intel Xeon)."]}